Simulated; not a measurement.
{"title": "Diffusion of Co through ZrSi₂, as an interstitial", "series": ["Co in silicides, between the sites", "Guests in ZrSi₂, between the sites"], "method": "Plane-wave PAW DFT in our DFT code, in a neutral periodic cell of the ideal crystal, of fixed size, at 0 K, with no zero-point energy or spin–orbit coupling. The learned potentials PET-MAD-S 1.6 and PET-OMat-S 1.0 proposed starting structures, and give none of the values. r²SCAN relaxed them with quicker settings: a 2×2×2 k-mesh, a smearing of 0.2 eV, coarser grids, larger cores for a host's late metals, and plane waves that fade out around 390 eV. r²SCAN's energies are single points at those structures, on a 5×5×5 mesh (interpolated from a coarser one) with that cutoff at 510 eV and a search for lower electronic and magnetic states, and are extrapolated from a smearing of 0.1 eV to none. PBEsol, RPBE and optB86b-vdW gave single points on the coarse mesh, with spin only where r²SCAN has moments and with those structures stretched to each one's own lattice, and take r²SCAN's correction for the mesh.", "search": "As the barrier was high, each potential led a search of its own. In the one that is kept, the potential found 15 forms and tried 88 paths between them. Over both, r²SCAN made 44 relaxations, screened the saddles that could matter by single points, and made 33 climbing-image elastic bands, from bent starts. No saddle's vibrations were calculated. The search lets the guest push out a host atom that stays near, but adds no other defect to the ideal crystal. This is diffusion through the perfect lattice, while in a real film grain boundaries are often much faster.", "definitions": "The migration barrier is the highest saddle of the lowest path found on which the guest can travel without end, over the defect's lowest form. The highest saddle over the guest's own element is the solution energy plus the barrier. The guest comes from hexagonal close-packed Co, whose atoms' moments, in μB, are 1.8 in r²SCAN, 1.6 in PBEsol, 1.6 in RPBE and 1.6 in optB86b-vdW. A relaxation volume is by how much the defect would swell the crystal at a fixed shape (which the bulk modulus also assumes), and directions are on the conventional cell's three axes.", "known_errors": "Interstitials' barriers in compounds haven't been checked against measurements. In tests, a final mesh 1.6 times as dense moved 9 barriers by 0.01 eV on average (0.4% of their size, and 0.03 eV at most), and 21 vacancies' formation energies by 0.03 eV on average (1.4% of their size, and 0.13 eV at most). Cells of twice the size moved 14 barriers by 0.09 eV on average (3.0% of their size, and 0.39 eV at most), and 12 vacancies' formation energies by 0.07 eV on average (2.3% of their size, and 0.29 eV at most). VASP in our DFT code's place moved 7 barriers by 0.01 eV on average (0.3% of their size, and 0.02 eV at most), and 4 vacancies' formation energies by 0.01 eV on average (0.3% of their size, and 0.02 eV at most). The search can miss a lower path or form. Of 53 routes that a test searched again, twice as hard and with other potentials, 4 ended with a saddle or a resting form over 0.1 eV lower, and 2 with one that much higher, by up to 23% of the barrier. ", "host": {"name": "ZrSi₂", "structure": "ZrSi₂ type (C49)", "space_group": "Cmcm (63)", "r²SCAN lattice constants, Å": [3.688, 14.868, 3.666], "r²SCAN bulk modulus, GPa": 133, "supercell": "120 sites, at least 13.93 Å from their images", "formation energy, eV per atom": {"r²SCAN": -0.66, "PBEsol": -0.76, "RPBE": -0.63, "optB86b-vdW": -0.67}, "r²SCAN mean Bader charges, e": {"Zr": 1.44, "Si": -0.72}, "r²SCAN chemical potentials, in eV from the pure elements'": {"Zr-rich (where Si vacancies cost nothing)": {"Zr": -0.4, "Si": -0.79}, "Si-rich": {"Zr": -1.99, "Si": 0.0}}}, "values": {"migration barrier, eV": {"r²SCAN": 3.78, "PBEsol": 3.63, "RPBE": 3.46, "optB86b-vdW": 3.6}, "solution energy, eV": {"r²SCAN": -1.26, "PBEsol": -1.43, "RPBE": -1.24, "optB86b-vdW": -1.28}, "highest saddle over the guest's own element, eV": {"r²SCAN": 2.52, "PBEsol": 2.2, "RPBE": 2.22, "optB86b-vdW": 2.31}, "directions": "That barrier is for travel along [0 0 1] or any equivalent.", "migration barrier within the (0 1 0) plane or any equivalent (an upper bound), eV": {"r²SCAN": 3.81, "PBEsol": 3.73, "RPBE": 3.49, "optB86b-vdW": 3.64}, "migration barrier in all three dimensions (an upper bound), eV": {"r²SCAN": 4.99, "PBEsol": 4.99, "RPBE": 4.7, "optB86b-vdW": 4.68}, "agreement": "r²SCAN, PBEsol, RPBE and optB86b-vdW put the migration barrier from 3.46 to 3.78 eV, a spread of 8% of r²SCAN's value."}, "rates": {"about": "Each is log₁₀ of a rate in s⁻¹, as ν exp(−E/kT) with that functional's energy. ν is 7.3 THz, the frequency in a sine-shaped well of the limiting hop's r²SCAN height, length and mass. That leaves out the entropy and the number of equivalent hops, which can add two or more decades, and an error of 0.1 eV is 0.75 decades at 400 °C.", "one interstitial's passages over the highest saddle": {"100 °C": {"r²SCAN": -38.2, "PBEsol": -36.1, "RPBE": -33.9, "optB86b-vdW": -35.7}, "400 °C": {"r²SCAN": -15.4, "PBEsol": -14.3, "RPBE": -13.0, "optB86b-vdW": -14.1}, "800 °C": {"r²SCAN": -4.9, "PBEsol": -4.2, "RPBE": -3.4, "optB86b-vdW": -4.0}}}, "the lowest form, in r²SCAN": {"form": "The guest lies off the sites, 2.0 Å from the nearest.", "guest's nearest atoms' distances, Å": {"Si": [2.2, 2.2, 2.2, 2.2, 2.21]}, "guest's Bader charge, e": -1.28, "guest's Bader volume, Å³": 13.7, "guest's moment, μB": 0.0, "relaxation volume, Å³": 7.6, "atoms around the guest (x y z from it, Å)": "Si 0.00 0.83 -2.04; Si 0.00 0.83 2.04; Si -2.03 0.85 0.00; Si 2.04 0.85 0.00; Si 0.00 -2.21 0.00; Zr 0.00 2.94 0.00; Zr -1.86 -1.34 1.86; Zr -1.86 -1.34 -1.86; Zr 1.86 -1.34 1.86; Zr 1.86 -1.34 -1.86"}, "the highest saddle, in r²SCAN": {"on a hop in which": "the guest moves 2.0 Å and an atom of Si moves 1.89 Å", "guest's nearest atoms' distances, Å": {"Si": [2.18, 2.27, 2.27, 2.83], "Zr": [2.72, 2.79, 2.79]}, "guest's Bader charge, e": -0.61, "guest's Bader volume, Å³": 14.4, "guest's moment, μB": 0.95, "relaxation volume, Å³": 11.7, "atoms around the guest (x y z from it, Å)": "Si 0.00 -0.47 -2.13; Si 1.93 0.28 1.16; Si -1.94 0.29 1.16; Zr 0.00 2.43 1.22; Zr 1.91 -1.91 -0.69; Zr -1.91 -1.91 -0.69; Si 0.00 -2.59 1.14; Si 0.00 0.24 2.98; Si 2.15 0.31 -2.48; Si -2.15 0.31 -2.48; Zr 0.00 2.32 -2.51"}, "path": {"about": "Energies here are r²SCAN's with the quicker settings, over form A, which is the lowest with the final ones. These hops can be repeated without end, and each round advances the guest by 3.67 Å along [0 0 1] on average.", "forms": {"A": {"energy, eV": 0.0, "form": "The guest lies off the sites, 2.0 Å from the nearest."}, "B": {"energy, eV": 3.44, "form": "The guest is on a site of Si, 0.08 Å from its centre. An atom of Si lies off the sites, 2.11 Å from the guest."}, "C": {"energy, eV": 3.51, "form": "The guest is on a site of Si, 0.17 Å from its centre. Empty or shared site: Si (2.8 Å from the guest). An atom of Si lies off the sites, 2.14 Å from the guest. An atom of Si lies off the sites, 2.13 Å from the guest."}, "D": {"energy, eV": 3.44, "form": "The guest is on a site of Si, 0.1 Å from its centre. An atom of Si lies off the sites, 2.12 Å from the guest."}}, "hops": [{"from": "A", "to": "B", "in which": "the guest moves 2.0 Å and an atom of Si moves 1.89 Å", "top, eV": 3.75}, {"from": "B", "to": "C", "in which": "an atom of Si moves 1.47 Å", "top, eV": 3.63}, {"from": "C", "to": "D", "in which": "an atom of Si moves 1.43 Å", "top, eV": 3.6}, {"from": "D", "to": "C", "in which": "an atom of Si moves 1.43 Å", "top, eV": 3.6}, {"from": "C", "to": "B", "in which": "an atom of Si moves 1.47 Å", "top, eV": 3.63}, {"from": "B", "to": "A", "in which": "the guest moves 2.0 Å and an atom of Si moves 1.89 Å", "top, eV": 3.75}]}, "run_times": ["r²SCAN relaxation of the perfect supercell, in our DFT code (120 atoms): 83 s on 16 vCPUs (AMD EPYC).", "r²SCAN single points at the full cutoff, on the fine mesh with a search for lower electronic states, and on the coarse mesh, in our DFT code, 7 runs (120 to 121 atoms): 28 to 40 s each on one H100.", "single points in PBEsol, RPBE, optB86b-vdW, in our DFT code, 2 runs (120 to 121 atoms): 12 to 68 s each on one H100.", "relaxations of a reference crystal or molecule in each functional, in our DFT code, 8 runs (2 to 8 atoms): 6 to 105 s each on 8 vCPUs (AMD EPYC, AMD EPYC 9755).", "a search for forms and paths with the learned potential PET-MAD-S 1.6, which only proposes structures (121 atoms): 1,535 s on 8 vCPUs (Intel Xeon).", "a stretch of the search for the lowest path, which is many r²SCAN relaxations and elastic bands, in our DFT code, 2 runs (121 atoms): 801 to 943 s each on one H100.", "a search for forms and paths with the learned potential PET-OMat-S 1.0, which only proposes structures (121 atoms): 832 s on 8 vCPUs (Intel Xeon)."]}